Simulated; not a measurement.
{"title": "Diffusion of Os through C49 TiSi₂, as an interstitial", "series": ["Guests in C49 TiSi₂, between the sites", "Os in silicides, between the sites"], "method": "Plane-wave PAW DFT in our DFT code, in a neutral periodic cell of the ideal crystal, of fixed size, at 0 K, with no zero-point energy or spin–orbit coupling. The learned potentials PET-MAD-S 1.6 and PET-OMat-S 1.0 proposed starting structures, and give none of the values. r²SCAN relaxed them with quicker settings: a 2×2×2 k-mesh, a smearing of 0.2 eV, coarser grids, larger cores for a host's late metals, and plane waves that fade out around 390 eV. r²SCAN's energies are single points at those structures, on a 5×5×5 mesh (interpolated from a coarser one) with that cutoff at 570 eV and a search for lower electronic and magnetic states, and are extrapolated from a smearing of 0.1 eV to none. PBEsol, RPBE and optB86b-vdW gave single points on the coarse mesh, with spin only where r²SCAN has moments and with those structures stretched to each one's own lattice, and take r²SCAN's correction for the mesh.", "search": "As the barrier was high, each potential led a search of its own. In the one that is kept, the potential found 20 forms and tried 82 paths between them. Over both, r²SCAN made 58 relaxations, screened the saddles that could matter by single points, and made 37 climbing-image elastic bands, from bent starts. No saddle's vibrations were calculated. The search lets the guest push out a host atom that stays near, but adds no other defect to the ideal crystal. This is diffusion through the perfect lattice, while in a real film grain boundaries are often much faster.", "definitions": "The migration barrier is the highest saddle of the lowest path found on which the guest can travel without end, over the defect's lowest form. The highest saddle over the guest's own element is the solution energy plus the barrier. The guest comes from hexagonal close-packed Os. A relaxation volume is by how much the defect would swell the crystal at a fixed shape (which the bulk modulus also assumes), and directions are on the conventional cell's three axes.", "known_errors": "Interstitials' barriers in compounds haven't been checked against measurements. In tests, a final mesh 1.6 times as dense moved 9 barriers by 0.01 eV on average (0.4% of their size, and 0.03 eV at most), and 21 vacancies' formation energies by 0.03 eV on average (1.4% of their size, and 0.13 eV at most). Cells of twice the size moved 14 barriers by 0.09 eV on average (3.0% of their size, and 0.39 eV at most), and 12 vacancies' formation energies by 0.07 eV on average (2.3% of their size, and 0.29 eV at most). VASP in our DFT code's place moved 7 barriers by 0.01 eV on average (0.3% of their size, and 0.02 eV at most), and 4 vacancies' formation energies by 0.01 eV on average (0.3% of their size, and 0.02 eV at most). The search can miss a lower path or form. Of 53 routes that a test searched again, twice as hard and with other potentials, 4 ended with a saddle or a resting form over 0.1 eV lower, and 2 with one that much higher, by up to 23% of the barrier. ", "host": {"name": "C49 TiSi₂", "structure": "ZrSi₂ type (C49)", "space_group": "Cmcm (63)", "r²SCAN lattice constants, Å": [3.527, 13.514, 3.565], "r²SCAN bulk modulus, GPa": 139, "supercell": "120 sites, at least 13.2 Å from their images", "formation energy, eV per atom": {"r²SCAN": -0.55, "PBEsol": -0.67, "RPBE": -0.52, "optB86b-vdW": -0.57}, "r²SCAN mean Bader charges, e": {"Ti": 1.25, "Si": -0.62}, "r²SCAN chemical potentials, in eV from the pure elements'": {"Ti-rich (where Si vacancies cost nothing)": {"Ti": -0.25, "Si": -0.7}, "Si-rich": {"Ti": -1.66, "Si": 0.0}}}, "values": {"migration barrier, eV": {"r²SCAN": 3.43, "PBEsol": 3.25, "RPBE": 3.18, "optB86b-vdW": 3.24}, "solution energy, eV": {"r²SCAN": 1.48, "PBEsol": 1.94, "RPBE": 1.41, "optB86b-vdW": 1.69}, "highest saddle over the guest's own element, eV": {"r²SCAN": 4.91, "PBEsol": 5.18, "RPBE": 4.59, "optB86b-vdW": 4.93}, "directions": "That barrier is for travel along [1 0 0] or any equivalent.", "migration barrier within the (0 1 0) plane or any equivalent (an upper bound), eV": {"r²SCAN": 3.62, "PBEsol": 3.38, "RPBE": 3.33, "optB86b-vdW": 3.39}, "migration barrier in all three dimensions (an upper bound), eV": {"r²SCAN": 4.83, "PBEsol": 4.57, "RPBE": 4.44, "optB86b-vdW": 4.5}, "agreement": "r²SCAN, PBEsol, RPBE and optB86b-vdW put the migration barrier from 3.18 to 3.43 eV, a spread of 7% of r²SCAN's value."}, "rates": {"about": "Each is log₁₀ of a rate in s⁻¹, as ν exp(−E/kT) with that functional's energy. ν is 5.5 THz, the frequency in a sine-shaped well of the limiting hop's r²SCAN height, length and mass. That leaves out the entropy and the number of equivalent hops, which can add two or more decades, and an error of 0.1 eV is 0.75 decades at 400 °C.", "one interstitial's passages over the highest saddle": {"100 °C": {"r²SCAN": -33.5, "PBEsol": -31.1, "RPBE": -30.2, "optB86b-vdW": -31.1}, "400 °C": {"r²SCAN": -12.9, "PBEsol": -11.6, "RPBE": -11.1, "optB86b-vdW": -11.5}, "800 °C": {"r²SCAN": -3.4, "PBEsol": -2.5, "RPBE": -2.2, "optB86b-vdW": -2.5}}}, "the lowest form, in r²SCAN": {"form": "The guest lies off the sites, 1.88 Å from the nearest.", "guest's nearest atoms' distances, Å": {"Si": [2.22, 2.24, 2.24, 2.25, 2.25], "Ti": [2.78, 2.87, 2.87, 2.87, 2.87]}, "guest's Bader charge, e": -3.51, "guest's Bader volume, Å³": 23.9, "guest's moment, μB": 0.0, "relaxation volume, Å³": 27.9, "atoms around the guest (x y z from it, Å)": "Si 0.00 2.22 0.00; Si 2.11 -0.76 0.00; Si -2.11 -0.76 0.00; Si 0.00 -0.80 2.11; Si 0.00 -0.80 -2.11; Ti 0.00 -2.78 0.00; Ti 1.79 1.28 1.84; Ti -1.79 1.28 -1.84; Ti -1.79 1.28 1.84; Ti 1.79 1.28 -1.84"}, "the highest saddle, in r²SCAN": {"on a hop in which": "an atom of Si moves 1.85 Å and an atom of Si moves 1.83 Å", "guest's nearest atoms' distances, Å": {"Si": [2.27, 2.3, 2.38, 2.48, 2.54, 2.57], "Ti": [2.68, 2.71, 2.82, 2.93]}, "guest's moment, μB": 0.0, "relaxation volume, Å³": 27.3, "atoms around the guest (x y z from it, Å)": "Si -2.08 0.61 0.67; Si -0.78 -0.79 2.01; Si 1.63 -0.13 -1.73; Si 1.65 -0.09 1.84; Si -1.86 -0.14 -1.73; Si 1.46 2.11 0.11; Ti -0.25 1.98 -1.80; Ti 1.63 -2.17 0.13; Ti -0.24 1.94 2.03; Ti -2.00 -2.14 0.13; Si -0.18 -2.49 -1.64; Si 3.37 -0.11 0.09; Si -1.96 2.82 0.10"}, "path": {"about": "Energies here are r²SCAN's with the quicker settings, over form A, which is the lowest with the final ones. These hops can be repeated without end, and each round advances the guest by 3.53 Å along [1 0 0] on average.", "forms": {"A": {"energy, eV": 0.0, "form": "The guest lies off the sites, 1.88 Å from the nearest."}, "B": {"energy, eV": 2.47, "form": "The guest is on a site of Si, 0.43 Å from its centre. An atom of Si (2.3 Å from the guest) lies off the sites, 2.16 Å from an atom of Si."}, "C": {"energy, eV": 2.23, "form": "The guest is on a site of Si, 0.41 Å from its centre. An atom of Si (2.3 Å from the guest) lies off the sites, 2.16 Å from an atom of Si."}}, "hops": [{"from": "A", "to": "B", "in which": "the guest moves 2.1 Å and an atom of Si moves 1.75 Å", "top, eV": 3.26}, {"from": "B", "to": "C", "in which": "an atom of Si moves 1.85 Å and an atom of Si moves 1.83 Å", "top, eV": 3.42}, {"from": "C", "to": "B", "in which": "an atom of Si moves 1.85 Å and an atom of Si moves 1.83 Å", "top, eV": 3.42}, {"from": "B", "to": "A", "in which": "the guest moves 2.1 Å and an atom of Si moves 1.75 Å", "top, eV": 3.26}]}, "run_times": ["r²SCAN relaxation of the perfect supercell, in our DFT code (120 atoms): 64 s on 16 vCPUs (AMD EPYC).", "r²SCAN single points at the full cutoff, on the fine mesh with a search for lower electronic states, and on the coarse mesh, in our DFT code, 8 runs (120 to 121 atoms): 33 to 48 s each on one H100.", "single points in PBEsol, RPBE, optB86b-vdW, in our DFT code, 2 runs (120 to 121 atoms): 11 to 36 s each on one H100.", "relaxations of a reference crystal or molecule in each functional, in our DFT code, 8 runs (2 to 8 atoms): 11 to 103 s each on 8 vCPUs (AMD EPYC, AMD EPYC 9755).", "a search for forms and paths with the learned potential PET-OMat-S 1.0, which only proposes structures (121 atoms): 1,671 s on 8 vCPUs (Intel Xeon).", "a stretch of the search for the lowest path, which is many r²SCAN relaxations and elastic bands, in our DFT code, 2 runs (121 atoms): 416 to 585 s each on one H100.", "a search for forms and paths with the learned potential PET-MAD-S 1.6, which only proposes structures (121 atoms): 2,931 s on 8 vCPUs (AMD EPYC)."]}